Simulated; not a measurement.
{"material": "amorphous Si₆₃La₃₇ oxynitride with 15% N", "family": "silicate, aluminate and oxynitride glasses", "design": {"Al": 0, "Mg": 0, "Sr": 0, "La": 37, "Y": 0, "Sc": 0, "Ta": 0, "Ti": 0, "nitrogen": 15}, "nominal_atomic_percent": {"Si": 23.43, "La": 13.76, "O": 53.38, "N": 9.42}, "method": "One small cell of this glass, which a learned potential quenched from the melt. r²SCAN in the DFT code relaxed the atoms without spin, in a cell whose volume the potential had set, and HSE06 was run on the result. A gap lies between a cell's highest filled and lowest empty levels at Γ, so tail and defect states count. The formation energy is from the elements' crystals and O₂ and N₂ molecules, with no correction. The quench is many orders of magnitude faster than any real melt's, and the glass has no hydrogen or pores, so a deposited film may be denser or lighter. This composition may crystallise, unmix or lose nitrogen when it is really melted.", "check_against_measurements": "None of these values has been checked against measurements.", "atoms_in_the_cell": {"La": 11, "N": 7, "O": 42, "Si": 18}, "shows_crystalline_order": false, "formation_energy_ev_per_atom": -2.955, "r2scan_gap_ev": 3.545, "hse06_gap_ev": 5.018, "relaxation": {"converged": true, "steps": 10, "energy_change_ev": -0.178, "largest_force_left_ev_per_angstrom": 0.039}, "structure_from_the_learned_potential": {"cubic_cell_side_angstrom": 10.401, "positions_angstrom": {"La": [[1.937, 7.746, 5.434], [9.95, 3.847, 5.354], [6.947, 9.843, 5.087], [4.965, 5.658, 7.695], [3.339, 2.638, 3.779], [2.139, 8.39, 9.578], [0.259, 0.543, 3.178], [5.793, 6.205, 4.105], [2.328, 2.181, 7.374], [7.95, 8.276, 8.602], [7.103, 2.773, 2.364]], "N": [[8.442, 0.628, 9.172], [2.82, 2.956, 9.874], [1.744, 5.499, 9.693], [6.937, 9.16, 0.336], [1.418, 2.296, 1.867], [7.207, 4.666, 0.517], [1.78, 7.163, 3.018]], "O": [[6.528, 1.646, 10.149], [1.035, 4.536, 3.363], [3.016, 4.553, 7.486], [6.461, 1.99, 4.668], [1.576, 6.842, 7.539], [0.237, 7.013, 0.789], [4.383, 9.128, 1.431], [9.027, 0.837, 5.037], [5.937, 4.288, 5.979], [8.226, 0.833, 1.655], [6.265, 8.675, 3.142], [9.434, 7.566, 3.14], [10.249, 4.365, 0.971], [6.584, 1.97, 7.353], [0.757, 1.289, 9.719], [2.791, 4.888, 1.639], [5.947, 9.316, 7.216], [5.42, 4.511, 2.399], [8.12, 5.278, 3.968], [8.74, 9.354, 6.732], [0.563, 4.172, 7.45], [8.16, 3.427, 8.729], [3.406, 5.351, 4.191], [2.816, 0.408, 0.565], [0.004, 9.189, 9.059], [4.346, 7.752, 8.71], [10.142, 6.279, 5.348], [3.079, 9.56, 7.4], [0.566, 9.262, 1.75], [5.71, 6.874, 1.423], [2.843, 0.204, 3.262], [4.263, 2.235, 6.03], [4.389, 7.553, 6.093], [1.459, 2.446, 5.158], [7.635, 7.484, 5.147], [4.819, 1.398, 2.175], [4.527, 5.101, 10.219], [7.099, 5.959, 8.498], [0.621, 9.618, 5.292], [9.514, 2.89, 3.079], [9.37, 5.729, 9.391], [0.047, 0.854, 7.352]], "Si": [[7.519, 0.337, 0.295], [0.41, 7.753, 2.251], [8.863, 6.677, 4.426], [7.4, 1.984, 8.77], [5.922, 8.529, 1.551], [1.628, 5.273, 7.961], [9.84, 10.332, 6.112], [7.927, 4.902, 9.444], [5.744, 5.288, 0.979], [2.3, 5.596, 3.036], [2.976, 4.501, 0.053], [10.102, 0.363, 8.911], [0.202, 5.607, 0.028], [3.773, 0.172, 1.927], [1.972, 1.816, 0.339], [4.454, 8.681, 7.348], [5.843, 2.656, 6.019], [0.344, 3.516, 2.245]]}}, "structure_relaxed_by_dft": {"cubic_cell_side_angstrom": 10.401, "positions_angstrom": {"La": [[1.91, 7.687, 5.372], [9.968, 3.766, 5.397], [6.927, 9.85, 5.139], [4.893, 5.796, 7.641], [3.346, 2.597, 3.774], [2.229, 8.566, 9.776], [0.264, 0.496, 3.163], [5.8, 6.254, 4.033], [2.415, 2.062, 7.395], [7.95, 8.29, 8.641], [7.179, 2.863, 2.363]], "N": [[8.469, 0.65, 9.184], [2.89, 2.914, 9.934], [1.716, 5.435, 9.694], [6.925, 9.197, 0.34], [1.398, 2.247, 1.867], [7.17, 4.661, 0.459], [1.71, 7.129, 2.955]], "O": [[6.511, 1.647, 10.099], [1.067, 4.476, 3.391], [3.11, 4.441, 7.588], [6.519, 2.093, 4.628], [1.729, 6.721, 7.438], [0.085, 6.963, 0.766], [4.355, 9.095, 1.421], [9.033, 0.792, 5.028], [5.918, 4.32, 6.027], [8.225, 0.886, 1.63], [6.233, 8.71, 3.143], [9.419, 7.628, 3.176], [10.215, 4.33, 1.001], [6.614, 1.916, 7.285], [0.823, 1.263, 9.684], [2.784, 4.836, 1.655], [5.991, 9.339, 7.34], [5.402, 4.537, 2.369], [8.044, 5.307, 3.839], [8.746, 9.326, 6.733], [0.631, 4.105, 7.421], [8.098, 3.435, 8.654], [3.376, 5.458, 4.208], [2.816, 0.372, 0.579], [0.031, 9.196, 9.053], [4.288, 7.849, 8.785], [10.083, 6.192, 5.311], [3.179, 9.864, 7.676], [0.57, 9.223, 1.668], [5.75, 6.892, 1.426], [2.813, 0.168, 3.259], [4.31, 2.189, 5.99], [4.289, 7.812, 6.149], [1.481, 2.342, 5.182], [7.603, 7.46, 5.125], [4.819, 1.346, 2.212], [4.495, 5.165, 10.205], [7.061, 6.003, 8.479], [0.659, 9.615, 5.319], [9.534, 2.865, 3.116], [9.365, 5.639, 9.328], [0.042, 0.862, 7.339]], "Si": [[7.509, 0.374, 0.285], [0.338, 7.726, 2.197], [8.826, 6.647, 4.391], [7.387, 1.97, 8.727], [5.92, 8.547, 1.55], [1.697, 5.193, 7.953], [9.852, 10.315, 6.115], [7.878, 4.902, 9.381], [5.725, 5.304, 0.95], [2.282, 5.586, 3.022], [2.981, 4.482, 0.059], [10.125, 0.369, 8.897], [0.167, 5.55, 0.008], [3.772, 0.143, 1.949], [1.99, 1.799, 0.355], [4.44, 8.844, 7.475], [5.866, 2.695, 5.987], [0.356, 3.484, 2.262]]}}, "run_times": ["a learned potential's quench at 7 K/ps in LAMMPS, 4 melts to a run, 4 runs (398 to 403 atoms): 3,577 to 3,659 s each on 4 vCPUs (AMD EPYC).", "a learned potential's quench of 6 small cells in LAMMPS (78 atoms): 197 s on 4 vCPUs (AMD EPYC).", "r²SCAN relaxation, 6 runs (78 atoms): 40 to 84 s each on 16 vCPUs (Intel Xeon).", "r²SCAN single point, 6 runs (78 atoms): 7 to 11 s each on 16 vCPUs (Intel Xeon).", "HSE06 single point, 6 runs (78 atoms): 16 to 42 s each on 16 vCPUs (AMD EPYC, Intel Xeon)."]}